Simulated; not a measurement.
{"formula": "BaAuIn2Ga", "space_group": "I4mm", "property": "plasma frequency and Fermi velocity", "method": {"name": "r²SCAN", "program": "The DFT code and BoltzTraP2 26.3.1", "known_error": "In our tests on 28 metals, its plasma frequencies missed the measured ones by 13% in the median and were mostly too high, most of all in the magnets Fe and FeSn, at 1.7 and 2.6 times the measured."}, "notes": ["BoltzTraP2 interpolated the bands from 387 irreducible k-points. The sums over the Fermi surface are at 300 K, without spin–orbit coupling. The plasma frequency is Drude's, unscreened. All electrons are taken to have one mean free path λ, which isn't calculated. Correlations that make electrons heavier are left out."], "values": {"plasma_frequency_eV": 5.32, "rms_fermi_velocity_1e5_m_per_s": 8.71, "resistivity_times_mean_free_path_1e-16_ohm_m2": 15.5, "lowest_plasma_frequency_eV": 4.88, "highest_plasma_frequency_eV": 5.52, "resistivity_times_mean_free_path_along_best_axis_1e-16_ohm_m2": 13.9, "resistivity_times_mean_free_path_along_worst_axis_1e-16_ohm_m2": 20.3}, "structure": {"cell": {"a": 4.685, "c": 11.765}, "sites": [["Ba", "2a", 0, 0, 0], ["Au", "2a", 0, 0, 0.3856], ["In", "4b", 0, 0.5, 0.2485], ["Ga", "2a", 0, 0, 0.605]], "relaxed_in": "r²SCAN", "starting_structure": "a guess, made by putting other elements into another crystal's structure, and relaxing or resizing it with learned potentials"}, "ground_state": {"method": "r²SCAN", "program": "dft", "energy_above_hull_meV_per_atom": 0, "magnetic_order": "none"}, "notes_on_the_results": {"notes": ["The plasma frequency is 5.52 eV in the ab plane and 4.88 along c, with a root mean square of 5.32. On their own k-mesh, these sums have 0.37 states per eV and atom at the Fermi level.", "The resistivity times λ is 13.9 × 10⁻¹⁶ Ω m² in the ab plane and 20.3 along c, with a harmonic mean of 15.5."]}, "run_times": {"this_property": ["r²SCAN single point with band energies, 4 runs (5 atoms, 400 k-points): from 16 s (bands at 65 k-points) to 53 s (bands at 320 k-points) on 4 vCPUs (AMD EPYC), summing to 2.2 min.", "r²SCAN single point with band energies (5 atoms, 400 k-points, bands at 387 k-points): 19 s on 16 vCPUs (AMD EPYC).", "BoltzTraP2, band interpolation and Boltzmann transport, 3 runs (5 atoms, 3 bands): from 6 s (153 irreducible k-points) to 7 s (387 irreducible k-points) on 4 vCPUs (AMD EPYC), summing to 20 s.", "Together these used 15 vCPU-minutes."]}}